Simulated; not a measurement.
{"formula": "Ba3Rh(BO3)3", "space_group": "R-3", "property": "orbital make-up of the electronic states", "method": {"name": "r²SCAN, with Löwdin's projections of the states", "program": "our DFT code", "known_error": "In our tests on 61 crystals, our DFT code and VASP agreed within 0.05 eV on a centre and 1 point on a share nine times in ten, but another choice of orbitals often changes a share by 10 to 60% of itself, and typically moves a centre by 0.1 eV, or by 0.3 for an early metal's d and 0.7 for a metal's p."}, "notes": ["Our DFT code projects the states on free atoms' orbitals, made orthogonal by Löwdin's method, and our own script averages over energy, so counts and shares are approximate.", "A shell's centre is the mean energy of the middle 80% of its filled states, over all its element's atoms, and its marks are the means around their 10% and 90% points. Its count includes its share of the bonds, so a formally empty shell has one too.", "What a shell has below the lowest energy that is counted, as in the 2s bands of N, O and F, is left out, so its count can be short.", "Energies are from the valence-band top, and states are counted down to −12 eV, or −17 for Ba 5p. A shell may have gaps between its marks, so its centre is a mean and needn't be a level. Weight in a distant band can pull a mark far out, and the centre too.", "The shares of the highest filled and the lowest empty state are means over any states that are degenerate with them. Those within 0.3 eV can differ, since a flatter band nearby can outweigh that state.", "The rest of the states lies in shells that aren't named, such as most elements' outer s, or in no orbital, as between the atoms. Most metals' empty p shells aren't projected on, so their neighbours' counts and shares take in part of that weight.", "The empty d shell of Ba is projected on for the shares, and not for the counts.", "The d shell of Ba is wide enough to take in part of the neighbours' states, so its weight in the filled states can be too high.", "These states are calculated without spin–orbit coupling, which would split Ba 5p.", "The remaining notes are on the crystal's structure and ground state.", "In our tests on compounds of Rh, Ir, Pd, Pt or Au with oxygen or a halogen, the gap in r²SCAN was typically 30 to 50% narrower than HSE06's, which may itself be too wide."], "structure": {"cell": {"a": 12.573, "c": 9.276}, "sites": [["Ba", "18f", 0.0372, 0.4699, 0.3014], ["Rh", "3a", 0, 0, 0], ["Rh", "3b", 0, 0, 0.5], ["B", "18f", 0.051, 0.1758, 0.2339], ["O", "18f", 0.0135, 0.2549, 0.1863], ["O", "18f", 0.0224, 0.8854, 0.1453], ["O", "18f", 0.0452, 0.1555, 0.3822]], "relaxed_in": "r²SCAN", "starting_structure": "a guess, made by putting other elements into another crystal's structure, and relaxing or resizing it with learned potentials"}, "values": {"filled_shells": {"Ba 5p": {"electrons_per_atom": 5.9, "centre_eV": -11.58, "lower_mark_eV": -11.9, "upper_mark_eV": -10.0}, "Rh 4d": {"electrons_per_atom": 7.3, "centre_eV": -1.84, "lower_mark_eV": -6.1, "upper_mark_eV": -0.1}, "B 2p": {"electrons_per_atom": 1.0, "centre_eV": -5.32, "lower_mark_eV": -7.4, "upper_mark_eV": -3.5}, "O 2p": {"electrons_per_atom": 5.1, "centre_eV": -3.67, "lower_mark_eV": -6.7, "upper_mark_eV": -1.5}}, "shares_within_0.3_eV_of_the_valence_band_top_percent": {"Rh 4d": 63, "O 2p": 33, "Ba 5d": 2, "B 2p": 1, "the rest": 2}, "shares_within_0.3_eV_of_the_conduction_band_bottom_percent": {"Rh 4d": 56, "O 2p": 24, "B 2p": 6, "Ba 5d": 5, "the rest": 9}, "shares_of_the_highest_filled_state_percent": {"Rh 4d": 61, "O 2p": 36, "B 2p": 1, "Ba 5d": 1, "the rest": 2}, "shares_of_the_lowest_empty_state_percent": {"Rh 4d": 55, "O 2p": 23, "B 2p": 7, "Ba 5d": 7, "the rest": 8}}, "ground_state": {"method": "r²SCAN", "program": "our DFT code", "energy_above_hull_meV_per_atom": 0, "magnetic_order": "none"}, "notes_on_the_results": {"notes": ["The highest energy at which Ba 5p holds most of the states is −11.26 eV, and the next band begins 3.45 eV above that."]}, "run_times": {"this_property": ["Our DFT code, r²SCAN single point with density of states, 2 runs (32 atoms, 4×4×4 k-mesh, 8×8×8 k-mesh for the density of states): 49 to 60 s each on 16 vCPUs (AMD EPYC).", "Of these, the runs added for the analysis of the shells (methods run: r²SCAN) used 13 vCPU-minutes.", "Of these, the runs added for the analysis of the band edges (methods run: r²SCAN) used 16 vCPU-minutes.", "A calculation may also rest on runs that weren't added for it."]}}